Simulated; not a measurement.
{"formula": "La3B4", "space_group": "Immm", "property": "plasma frequency and Fermi velocity", "method": {"name": "r²SCAN", "program": "The DFT code and BoltzTraP2 26.3.1", "known_error": "In our tests on 28 metals, its plasma frequencies missed the measured ones by 13% in the median and were mostly too high, most of all in the magnets Fe and FeSn, at 1.7 and 2.6 times the measured."}, "notes": ["BoltzTraP2 interpolated the bands from 346 irreducible k-points. The sums over the Fermi surface are at 300 K, without spin–orbit coupling. The plasma frequency is Drude's, unscreened. All electrons are taken to have one mean free path λ, which isn't calculated. Correlations that make electrons heavier are left out.", "These are the figures of the magnetic order that is given, and can change much with that order."], "caution": "The crystal's structure or ground state is in some doubt; see the notes after the results.", "values": {"plasma_frequency_eV": 4.82, "rms_fermi_velocity_1e5_m_per_s": 5.74, "resistivity_times_mean_free_path_1e-16_ohm_m2": 12.9, "lowest_plasma_frequency_eV": 2.26, "highest_plasma_frequency_eV": 7.42, "resistivity_times_mean_free_path_along_best_axis_1e-16_ohm_m2": 5.73, "resistivity_times_mean_free_path_along_worst_axis_1e-16_ohm_m2": 49.9, "spin_polarisation_of_current_percent": 1}, "structure": {"cell": {"a": 3.179, "b": 3.896, "c": 22.251}, "sites": [["La", "2a", 0, 0, 0], ["La", "4j", 0.5, 0, 0.1659], ["B", "4i", 0, 0, 0.4224], ["B", "4j", 0.5, 0, 0.4042]], "relaxed_in": "r²SCAN", "starting_structure": "a guess, made by putting other elements into a known structure and scaling its cell"}, "ground_state": {"method": "r²SCAN", "program": "dft", "energy_above_hull_meV_per_atom": 58, "magnetic_order": "ferrimagnetic"}, "notes_on_the_results": {"notes": ["The plasma frequency is 7.42 eV along a, 3.08 along b and 2.26 along c, with a root mean square of 4.82.", "The resistivity times λ is 5.73 × 10⁻¹⁶ Ω m² along a, 26.4 along b and 49.9 along c, with a harmonic mean of 12.9.", "The mean plasma frequency is 3.43 eV for the spin of the positive moments and 3.39 eV for the spin of the negative moments, which add in squares. In these sums the two spins have 0.27 and 0.26 states per eV and atom, with root-mean-square velocities of 5.75 and 5.73 × 10⁵ m/s. With one relaxation time, the current's spin polarisation is 1%, in favour of the spin of the positive moments.", "The remaining notes are on the crystal's structure and ground state.", "The crystal's relaxation moved far from the starting structure.", "DFT often gives a metal weak moments that the real one lacks, so this one's may not be real."]}, "run_times": {"this_property": ["r²SCAN single point with band energies, 3 runs (7 atoms, 800 k-points, spin-polarised): from 39 s (bands at 346 k-points) to 48 s (bands at 320 k-points) on 16 vCPUs (AMD EPYC), summing to 2.2 min.", "BoltzTraP2, band interpolation and Boltzmann transport, 2 runs (7 atoms, 10 bands): 6 s (128 irreducible k-points) and 6 s (346 irreducible k-points) on 4 vCPUs (AMD EPYC).", "Together these used 36 vCPU-minutes."]}}